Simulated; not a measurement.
{"formula": "GdRuCu", "space_group": "Imma", "property": "plasma frequency and Fermi velocity", "method": {"name": "r²SCAN", "program": "The DFT code and BoltzTraP2 26.3.1", "known_error": "In our tests on 28 metals, its plasma frequencies missed the measured ones by 13% in the median and were mostly too high, most of all in the magnets Fe and FeSn, at 1.7 and 2.6 times the measured."}, "notes": ["BoltzTraP2 interpolated the bands from 779 irreducible k-points. The sums over the Fermi surface are at 300 K, without spin–orbit coupling. The plasma frequency is Drude's, unscreened. All electrons are taken to have one mean free path λ, which isn't calculated. Correlations that make electrons heavier are left out.", "These are the figures of the magnetic order that is given, and can change much with that order.", "The remaining notes are on the crystal's structure and ground state.", "r²SCAN can choose the wrong magnetic order in a metal."], "structure": {"cell": {"a": 5.081, "b": 5.188, "c": 7.797}, "sites": [["Gd", "4e", 0, 0.25, 0.6278], ["Ru", "4a", 0, 0, 0], ["Cu", "4c", 0.25, 0.25, 0.25]], "relaxed_in": "r²SCAN", "starting_structure": "a guess, made by putting other elements into another crystal's structure, and relaxing or resizing it with learned potentials"}, "values": {"plasma_frequency_eV": 4.12, "rms_fermi_velocity_1e5_m_per_s": 4.17, "resistivity_times_mean_free_path_1e-16_ohm_m2": 12.7, "lowest_plasma_frequency_eV": 3.34, "highest_plasma_frequency_eV": 5.25, "resistivity_times_mean_free_path_along_best_axis_1e-16_ohm_m2": 7.96, "resistivity_times_mean_free_path_along_worst_axis_1e-16_ohm_m2": 20.0, "spin_polarisation_of_current_percent": 14}, "ground_state": {"method": "r²SCAN", "program": "dft", "energy_above_hull_meV_per_atom": 0, "magnetic_order": "ferromagnetic"}, "notes_on_the_results": {"notes": ["The plasma frequency is 5.25 eV along b, 3.50 along a and 3.34 along c, with a root mean square of 4.12.", "The resistivity times λ is 7.96 × 10⁻¹⁶ Ω m² along b, 16.7 along a and 20.0 along c, with a harmonic mean of 12.7.", "The mean plasma frequency is 3.12 eV for the majority spin and 2.70 eV for the minority spin, which add in squares. In these sums the two spins have 0.31 and 0.33 states per eV and atom, with root-mean-square velocities of 4.53 and 3.81 × 10⁵ m/s. With one relaxation time, the current's spin polarisation is 14%, in favour of the majority spin."]}, "run_times": {"this_property": ["r²SCAN single point with band energies, 6 runs (6 atoms, 1,024 k-points, spin-polarised): from 28 s (bands at 125 k-points) to 85 s (bands at 389 k-points) on 16 vCPUs (Intel Xeon), summing to 5.0 min.", "BoltzTraP2, band interpolation and Boltzmann transport, 3 runs (6 atoms, 12 bands): from 10 s (125 irreducible k-points) to 14 s (779 irreducible k-points) on 4 vCPUs (AMD EPYC), summing to 37 s.", "Together these used 82 vCPU-minutes."]}}